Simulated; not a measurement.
{"property": "segregation of a dopant, solute or vacancy to a planar fault", "host": "SiC", "host_structure": "zinc-blende", "fault": "intrinsic stacking fault on (1 1 1)", "guest": "Bi on a site of Si, at a charge of +1", "series": ["Guests on sites of Si at the intrinsic stacking fault on (1 1 1) in zinc-blende SiC"], "definition": "A segregation energy is that of the cell with the guest at a site, less that with it at the reference, 12.9 Å from the fault's middle. A negative one means that the fault binds the guest. The cell has a uniform background of opposite charge, and no free carriers. The record is for this charge alone, which needn't be the stable one. The fault is polar: in r²SCAN an electron's potential energy steps by +0.244 eV across it, as the height rises towards the cation face. So a positive guest lies 0.244 eV higher anywhere below the fault, until free carriers screen the step. Its energies are shifted to count from the crystal on the other side, with the repeated cell's own field taken out. Every method takes r²SCAN's step, so they agree more than they otherwise would. ", "method": "r²SCAN in VASP 6.6.1, with plane waves and PAW, in a fixed periodic cell of 264 sites, in which the faults lie 28 Å apart and the guest 10.7 Å from its images. The learned potential PET-MAD, which knows no charge, relaxed 24 starts, with the guest or its neighbours pushed off each site. r²SCAN relaxed every atom, from each ideal site, shaken and without symmetry. It took the PAW files C, Si and Bi_d, and our own optimiser moved the atoms. Any Bader charges are critic2's, on VASP's grid, and any moments are within the PAW spheres. The plane waves had a cutoff of 500 eV, with Gaussian smearing of 0.01 eV, and energies are taken to zero width. The k-mesh was 2×2×1, shifted off Γ. Each final structure was run with and without spin, unless it had closed shells and a gap of over 0.4 eV, and the lower state kept. HSE06 and PBEsol repeated the main sites as single points on r²SCAN's structures, at 500 and 500 eV. The structures were scaled by 1.001 for PBEsol, which brings the pure host to that functional's own volume. HSE06 began from r²SCAN's spin, at the one k-point (¼, ¼, ¼) and with a coarser grid for the orbitals, and its energies add r²SCAN's change from those to its own mesh and grid. There is no spin–orbit coupling, and no vibration or temperature. Neighbours are listed out to 2.30 Å, or to 1.22 times the nearest one's distance if that is more. The clean fault's and the perfect crystal's values are from smaller cells, with their own meshes and cutoffs. VASP's warning BRMIX is harmless where it comes from starting a charged cell with neutral atoms' densities.", "known_errors": "No segregation energy has been checked against a measurement. Wider or longer cells moved ten guests' energies by 0.003 eV (3%) on average, and at most by 0.019. A search with about three times the starts, and harder shakes, changed one of 32 cases drawn at random by over 0.01 eV: an interstitial H, by 0.08. None of those guests had a lone pair. Any checks and tests that are quoted were made in another program, our DFT code, on like cells. On 33 cases in semiconductors, the two programs' segregation energies differed on average by 0.005 eV (2%) in r²SCAN and 0.004 (2%) in HSE06, and at most by 0.04 of 1.5 eV.", "segregation_energy_on_the_site_nearest_the_fault's_middle_eV": {"r2SCAN": 0.113, "HSE06": 0.122, "PBEsol": 0.124}, "agreement": "The methods agree on the sign. They span 0.011, or 9% of their mean size.", "lowest_site_near_the_fault": {"height_ang": 2.83, "segregation_energy_eV": {"r2SCAN": 0.06, "HSE06": 0.06, "PBEsol": 0.067}}, "sites": [{"height_ang": 0.32, "segregation_energy_eV": {"r2SCAN": 0.113, "HSE06": 0.122, "PBEsol": 0.124}, "r2SCAN": {"without_the_guest": {"stacking": "hexagonal", "neighbours_ang": "3 C at 1.886, 1 C at 1.891"}, "neighbours_ang": "4 C at 2.139", "move_off_the_site_ang": 0.02, "bader_charge_e": 1.4, "gap_on_a_mesh_that_misses_the_band_edges_eV": 2.15}}, {"height_ang": -2.21, "segregation_energy_eV": {"r2SCAN": 0.186, "HSE06": 0.196, "PBEsol": 0.19}, "r2SCAN": {"without_the_guest": {"stacking": "hexagonal", "neighbours_ang": "4 C at 1.888"}, "neighbours_ang": "4 C at 2.140", "move_off_the_site_ang": 0.0, "bader_charge_e": 1.3, "gap_on_a_mesh_that_misses_the_band_edges_eV": 2.09}}, {"height_ang": 2.83, "segregation_energy_eV": {"r2SCAN": 0.06, "HSE06": 0.06, "PBEsol": 0.067}, "r2SCAN": {"without_the_guest": {"stacking": "cubic", "neighbours_ang": "4 C at 1.885"}, "neighbours_ang": "4 C at 2.137", "move_off_the_site_ang": 0.02, "bader_charge_e": 1.4, "gap_on_a_mesh_that_misses_the_band_edges_eV": 2.19}}, {"height_ang": -4.73, "segregation_energy_eV": {"r2SCAN": 0.257}, "r2SCAN": {"without_the_guest": {"stacking": "cubic", "neighbours_ang": "4 C at 1.885"}, "neighbours_ang": "4 C at 2.139", "move_off_the_site_ang": 0.0, "bader_charge_e": 1.3, "gap_on_a_mesh_that_misses_the_band_edges_eV": 1.99}}, {"height_ang": -12.27, "segregation_energy_eV": {"r2SCAN": 0.245}, "r2SCAN": {"without_the_guest": {"stacking": "cubic", "neighbours_ang": "4 C at 1.885"}, "neighbours_ang": "4 C at 2.139", "move_off_the_site_ang": 0.0, "bader_charge_e": 1.3, "gap_on_a_mesh_that_misses_the_band_edges_eV": 1.88}}, {"height_ang": 12.89, "role": "the reference", "stands_at_eV": 0.0, "r2SCAN": {"without_the_guest": {"stacking": "cubic", "neighbours_ang": "4 C at 1.885"}, "neighbours_ang": "3 C at 2.138, 1 C at 2.143", "move_off_the_site_ang": 0.0, "bader_charge_e": 1.3, "gap_on_a_mesh_that_misses_the_band_edges_eV": 1.92}}], "clean_fault_r2SCAN": {"energy_mJ_per_m2": 17.3, "expansion_along_the_normal_ang": 0.017, "volume_for_each_site_ang3": 10.32}, "perfect_crystal_r2SCAN": {"space_group": "F-43m (216)", "unstrained_cell_to_which_the_indices_refer": {"a_ang": 4.354, "b_ang": 4.354, "c_ang": 4.354, "alpha": 90.0, "beta": 90.0, "gamma": 90.0}, "bulk_modulus_at_fixed_shape_and_sites_GPa": 228, "unstrained_gap_on_its_own_denser_mesh_eV": 1.73}, "structures_r2SCAN": {"about": "The atoms are those nearest the guest, in Å from it, with z along the fault's normal.", "cell_ang": [[9.236, -5.333, 0.0], [0.0, 10.665, 0.0], [0.0, 0.0, 27.668]], "at_a_height_of_0.32_ang": ["Bi 0.000 0.000 0.000", "C -1.739 -1.004 -0.737", "C 0.000 0.000 2.139", "C 0.000 2.008 -0.737", "C 1.739 -1.004 -0.737", "Si -1.580 -2.723 -0.021", "Si 1.569 2.730 -0.021", "Si 3.149 -0.007 -0.022", "Si 1.581 -2.723 -0.022", "Si -3.148 -0.007 -0.021", "Si -1.568 2.730 -0.021", "C 0.000 0.000 -3.152", "Si -1.580 -0.913 2.576", "Si 0.001 1.825 2.576", "Si 1.581 -0.913 2.575", "Si -1.579 -0.912 -2.611", "Si 0.001 1.823 -2.612", "Si 1.580 -0.912 -2.611"], "at_the_reference": ["Bi 0.000 0.000 0.000", "C 1.744 1.008 -0.719", "C 0.000 -2.014 -0.719", "C -1.744 1.007 -0.719", "C -0.001 0.000 2.143", "Si 3.150 0.003 -0.002", "Si 1.573 -2.730 -0.002", "Si 1.577 2.728 -0.002", "Si -1.574 -2.729 -0.002", "Si -3.151 0.003 -0.002", "Si -1.578 2.728 -0.002", "Si -1.578 -0.911 2.584", "Si 1.577 -0.911 2.584", "Si -0.001 1.822 2.584", "Si -0.001 -1.820 -2.590", "Si 1.576 0.911 -2.589", "Si -1.577 0.911 -2.589"]}, "run_times": ["r²SCAN relaxation of the perfect crystal, in VASP (2 atoms): 102 s on 16 vCPUs (AMD EPYC).", "r²SCAN relaxation of a fault, with single points of it and of the perfect crystal, in VASP, 2 runs (22 to 40 atoms): 481 to 1,114 s each on 32 vCPUs (AMD EPYC).", "a search of a guest's sites and forms on the learned potential PET-MAD (264 atoms): 217 s on 16 vCPUs (AMD EPYC).", "r²SCAN runs of the wide cell without a guest, in VASP, 2 runs (264 atoms): 693 to 3,918 s each on 32 vCPUs (AMD EPYC, Intel Xeon).", "r²SCAN relaxation and single point of a guest at one site, in VASP, 6 runs (264 atoms): 3,532 to 4,688 s each on 32 vCPUs (AMD EPYC, Intel Xeon).", "HSE06 single points on r²SCAN's structures, in VASP, 4 runs (264 atoms): 2,089 to 2,984 s each on 32 vCPUs (AMD EPYC).", "PBEsol search for the perfect crystal's volume, in VASP (2 atoms): 15 s on 16 vCPUs (AMD EPYC).", "PBEsol single points on r²SCAN's structures, in VASP, 4 runs (264 atoms): 360 to 506 s each on 32 vCPUs (AMD EPYC)."]}